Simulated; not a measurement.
{"property": "nucleation of a metal on a surface: a small cluster, flat against heaped", "metal": "Mg", "atoms": 5, "substrate": "Rh(111)", "series": ["Mg clusters on Rh(111), by the number of atoms", "Clusters of 5 atoms on Rh(111), by the metal", "Clusters of 5 Mg atoms, by the substrate"], "slab": "The slab was cut from the bulk crystal, and its lowest 32 atoms are held. Its cell has 64 atoms.", "method": "Plane-wave PAW DFT, with a dipole correction, a 3×3 k-mesh and 0.15 eV of Gaussian smearing, from which the energies are extrapolated to none. PBEsol (cutoff 420 eV) chose the structures. r²SCAN+rVV10 (450 eV) and RPBE (420 eV) relaxed those again wherever they give a value, with no wider search. Each of these has its own lattice constant. In the DFT code each final energy had a search for lower electronic states with collinear spins, which doesn't try every magnetic order. There is no spin–orbit, zero-point or thermal term, and no vibrations were calculated. The free atom is in each method's lowest state, which needn't be the real atom's.", "search": "The learned potentials PET-MAD-S v1.6.0 and PET-OMat-S v1.0.0 (with D3) relaxed 200 random, grown and altered starts, and any that split or came within 4.3 Å of its periodic image was dropped. PBEsol at 420 eV on a 2×2 k-mesh shifted off Γ began to relax 13 of their low structures, and went on with 5, of which 3 had the full settings. A potential also chose some of the relaxations' steps, but every structure here ends on DFT's own forces (at most 0.06 eV/Å, or 0.08 in the other relaxed methods).", "definitions": "A cluster is heaped if an atom sits on top of others, or stands over 1.2 Å above one and clearly further from the slab, so an upright one counts. Any other is called flat, and can be tilted, puckered or even three-dimensional. Either may be a saddle. One under which a bond of the slab has parted counts apart, as reacted. Reactions, alloying and defects weren't searched for. But for their difference, the energies are of the lower of flat and heaped, and a positive binding is a gain.", "known_errors": "This method missed our own marks against measurements. In r²SCAN+rVV10, dimers' binding on metals had a median error of 47% (0.09 eV; always guessing the measured median gives 34%), too strong in 6 of 14, with the right sign in 10 of 11 changes over 0.1 eV. Lone atoms' binding, nearly all on metals, had a median error of 26% (0.53 eV; always guessing the measured median gives 15%), too strong in 21 of 26, with the right sign in 48 of 62 changes over 0.1 eV. Whether the flat cluster of six is the lower gave the observed wetting in 50 of 59 pairs, and wrongly said 'wets' in 9 and 'does not wet' in 0, while guessing that metals alone are wetted gets 50. No nitride, silica or passivated face was among these. A search of twice the effort from another seed, on 25 random pairs of this sort, ended over 0.1 eV lower for 8 of 129 structures and as much higher for 1 (by at most 1.2 eV, or 11% of that one's binding against free atoms). It found 6 forms that the first hadn't, and missed 3. With a denser mesh (and a metal one layer thicker) or a wider sheet, the binding per atom of 12 clusters of four against free atoms moved by at most 0.09 eV (2%). Heaped less flat moved by at most 0.11 eV (10% of its mean size), but for one case whose new search missed the lowest heap, by 2.0 eV.", "doubts": ["Some of these results are doubtful; see the notes after them."], "energies_eV": {"heaped less flat, for the whole cluster (positive if flat is lower)": {"PBEsol": 1.3, "r²SCAN+rVV10": 1.39, "RPBE": 1.04}, "binding per atom, against lone adatoms": {"PBEsol": -0.08, "r²SCAN+rVV10": -0.05, "RPBE": 0.0}, "binding of the last atom, against a lone adatom": {"PBEsol": -0.1, "r²SCAN+rVV10": -0.06, "RPBE": 0.01}, "energy per atom over the bulk metal": {"PBEsol": -0.94, "r²SCAN+rVV10": -0.96, "RPBE": -0.74}, "binding per atom, against free atoms": {"PBEsol": 2.66, "r²SCAN+rVV10": 2.78, "RPBE": 2.07}, "binding against two clusters, of 3 and 2 atoms": {"PBEsol": -0.15, "r²SCAN+rVV10": -0.14, "RPBE": -0.04}}, "agreement_on_the_sign": {"heaped less flat, for the whole cluster (positive if flat is lower)": "all 3 methods agree", "binding per atom, against lone adatoms": "too close to tell, as a value is within 0.04 eV of zero"}, "structures_in_PBEsol": {"surface_cell_ang": [[10.69, 0.0], [5.35, 9.26]], "flat": {"shape": "planar", "raised_atoms": 0, "distances_between_neighbours_ang": [3.05, 3.05, 3.06, 3.06, 3.18, 3.18, 3.18], "each_atom's_nearest_in_the_slab_ang": ["Rh 2.55, Rh 2.60, Rh 2.78", "Rh 2.61, Rh 2.61, Rh 2.73", "Rh 2.49, Rh 2.68, Rh 2.74", "Rh 2.49, Rh 2.68, Rh 2.74", "Rh 2.55, Rh 2.60, Rh 2.78"], "heights_over_the_clean_slab's_highest_atom_but_H_ang": [2.15, 2.22, 2.12, 2.12, 2.15], "largest_move_of_a_slab_atom_but_H_ang": 0.12, "bader_charge_e": 5.32, "atoms'_Hirshfeld_moments_muB": [0.0, 0.0, 0.0, 0.0, 0.0], "moment_of_the_cell_muB": 0.0, "work_function_eV": 3.47, "binding_within_the_cluster_lifted_off_and_frozen_eV": 1.49, "binding_of_that_frozen_cluster_to_the_slab_eV": 11.79, "distance_to_its_periodic_image_ang": 4.6, "atoms_from_its_middle_ang": ["Mg 2.21 -0.57 0.00", "Mg -0.98 -0.56 0.06", "Mg 0.60 -3.17 -0.03", "Mg -2.45 2.11 -0.03", "Mg 0.62 2.19 0.00"], "nearest_slab_atoms_ang": ["Rh 0.49 -4.40 -2.19", "Rh -3.56 2.63 -2.19", "Rh 1.89 2.63 -2.16", "Rh 3.23 0.32 -2.16", "Rh 1.86 -2.05 -2.11", "Rh -0.84 2.64 -2.11", "Rh -2.20 0.29 -2.08", "Rh -0.85 -2.06 -2.08", "Rh 0.53 0.30 -2.04"]}, "heaped": {"shape": "three-dimensional", "raised_atoms": 1, "distances_between_neighbours_ang": [2.99, 2.99, 3.0, 3.0, 3.15, 3.16, 3.41, 3.41], "each_atom's_nearest_in_the_slab_ang": ["Rh 2.54, Rh 2.70, Rh 2.70", "Rh 4.21", "Rh 2.55, Rh 2.70, Rh 2.72", "Rh 2.54, Rh 2.71, Rh 2.71", "Rh 2.54, Rh 2.70, Rh 2.71"], "heights_over_the_clean_slab's_highest_atom_but_H_ang": [2.16, 4.06, 2.18, 2.18, 2.16], "largest_move_of_a_slab_atom_but_H_ang": 0.07, "bader_charge_e": 3.94, "atoms'_Hirshfeld_moments_muB": [0.0, 0.0, 0.0, 0.0, 0.0], "moment_of_the_cell_muB": 0.0, "work_function_eV": 3.52, "binding_within_the_cluster_lifted_off_and_frozen_eV": 1.7, "binding_of_that_frozen_cluster_to_the_slab_eV": 10.28, "distance_to_its_periodic_image_ang": 6.2, "atoms_from_its_middle_ang": ["Mg 1.58 1.70 -0.39", "Mg 0.00 0.00 1.51", "Mg 1.58 -1.71 -0.37", "Mg -1.58 -1.70 -0.37", "Mg -1.57 1.71 -0.39"], "nearest_slab_atoms_ang": ["Rh 2.72 2.35 -2.56", "Rh -2.72 2.35 -2.56", "Rh -2.71 -2.33 -2.56", "Rh 2.71 -2.33 -2.56", "Rh 0.00 2.34 -2.48", "Rh 1.36 0.00 -2.47", "Rh 0.00 -2.32 -2.48", "Rh -1.36 0.00 -2.47"]}}, "lone_adatom": {"binding_against_the_free_atom_eV": {"PBEsol": 2.74, "r²SCAN+rVV10": 2.83, "RPBE": 2.08}, "in_PBEsol": {"each_atom's_nearest_in_the_slab_ang": ["Rh 2.58, Rh 2.58, Rh 2.58"], "heights_over_the_clean_slab's_highest_atom_but_H_ang": [2.04], "largest_move_of_a_slab_atom_but_H_ang": 0.05, "bader_charge_e": 1.24, "atoms'_Hirshfeld_moments_muB": [0.0], "moment_of_the_cell_muB": 0.0, "work_function_eV": 4.27}}, "free_atom's_unpaired_electrons": {"PBEsol": 0.0, "r²SCAN+rVV10": 0.0, "RPBE": 0.0}, "bulk_metal_cohesive_energy_eV": {"PBEsol": 1.72, "r²SCAN+rVV10": 1.82, "RPBE": 1.33}, "clean_slab_in_PBEsol": {"work_function_eV": 5.29}, "other_runs": "Those of the lone adatom, the clean slab and the other references are in this pair's record of two atoms, and each smaller cluster's in its own.", "notes_on_the_results": {"doubts": ["The program questioned the state or energy of the flat cluster in r²SCAN+rVV10 (unconfirmed_state) and the flat cluster in RPBE (unconfirmed_nonmagnetic_state).", "The clean slab is magnetic in r²SCAN+rVV10, which may be an artefact, and the energies there include whatever of that magnetism the metal quenches."]}, "run_times": ["search for a cluster's structures on the learned potential PET-MAD-S v1.6.0 (69 atoms): 477 s on 8 vCPUs (AMD EPYC).", "search for a cluster's structures on the learned potential PET-OMat-S v1.0.0 (69 atoms): 291 s on 8 vCPUs (AMD EPYC).", "PBEsol points of a first look at a cluster (first steps chosen on PET-MAD-S v1.6.0, corrected to them), in the DFT code, 6 runs (69 atoms): 18 to 41 s each on one H100.", "PBEsol points of a first look at a cluster (first steps chosen on PET-OMat-S v1.0.0, corrected to them), in the DFT code, 7 runs (69 atoms): 15 to 21 s each on one H100.", "PBEsol points that relax a cluster (first steps chosen on PET-OMat-S v1.0.0, corrected to them), in the DFT code, 2 runs (69 atoms): 17 s each on one H100.", "PBEsol points that relax a cluster, with the search for lower states (first steps chosen on PET-MAD-S v1.6.0, corrected to them), in the DFT code, 2 runs (69 atoms): 29 to 37 s each on one H100.", "PBEsol points that relax a cluster, with the search for lower states (first steps chosen on PET-OMat-S v1.0.0, corrected to them), in the DFT code (69 atoms): 29 s on one H100.", "r²SCAN+rVV10 points that relax a cluster, with the search for lower states (first steps chosen on PET-MAD-S v1.6.0, corrected to them), in the DFT code, 2 runs (69 atoms): 40 to 108 s each on one H100.", "RPBE points that relax a cluster, with the search for lower states (first steps chosen on PET-MAD-S v1.6.0, corrected to them), in the DFT code, 2 runs (69 atoms): 31 to 46 s each on one H100.", "PBEsol single points of a cluster lifted off its slab, with the search for lower states, in the DFT code, 2 runs (5 atoms): 12 to 13 s each on one H100."]}